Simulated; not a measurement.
{"film": "amorphous In–Zn oxide (In:Zn = 1:1)", "defect": "an added N₂ molecule", "series": "N₂ molecules in amorphous In–Zn oxide (In:Zn = 1:1), from site to site", "method": "Plane-wave PAW DFT in our DFT code, at the one k-point (¼, ¼, ¼) and at the film's own fixed lattice. r²SCAN found the structures, with the middle of a smooth cutoff at 330 eV in the searches and then at 540 eV. HSE06, DD-PBE0 and HISS are single points at those structures, at 510 eV. DD-PBE0 has 1/ε∞ = 0.248 of exact exchange, by the film's calculated ε∞, and HISS is a double range-separated hybrid. An even number of electrons was relaxed without spin, and then tested for a lower magnetic state in r²SCAN, but not in the hybrids. \"HSE06, relaxed\" is no single point, but has each structure converged again in HSE06. At each charge DFT relaxed starting structures about the site. Where a first round of those gave a form of the wanted sort, with an even number of electrons, a learned potential proposed more. The lowest form of that sort was taken, which needn't be the lowest in the cell. Where hops were searched, it then settled, step by step, into any lower minimum that it reaches with its charge kept, either over less than 0.2 eV or, if that minimum is no hop away, by a way no higher than its lowest hop. The film wasn't annealed about it. Only whole, neutral N₂ was searched. The first starts lay within about 3.5 Å of the chosen O, and were followed wherever they relaxed to. No dispersion correction was added, which would lower a molecule's energy in the film. Its turning and rattling are treated as harmonic vibrations, which is crude in a wide void. A formation energy counts from the free molecule at rest. The edges are from a 2×2×2 mesh through Γ. Electrons that spread over more than a quarter of the atoms are the band's, and give no value. Atoms' charges and spins, lengths and harmonic wavenumbers are r²SCAN's, the last with all but the defect's own atoms held. A free energy adds the ideal gases, those atoms' modes and an O₂'s spin states, less the chosen O's three modes for each O of the film that those atoms include or replace, and no other change in the film's vibrations or edges. To see whether the glass itself had relaxed, each of r²SCAN's forms was undone and relaxed, which can miss a gain. A form one hop away wasn't, and may include one. It's the end of a hop that was recorded, and others may end lower. In, Ga and Zn count as bonded to O, F or N within 2.65, 2.35 and 2.5 Å, and to Cl within 0.35 more. Two anions are bonded within 2.1 Å, or 2.3 with Cl. A metal's count of O leaves out an added O₂. Its bond to O is broken or made if it passes that length by 0.15 Å on both sides. Coordinates are in Å from the middle of the defect's anions, or from the O that has most of a lone hole, as are a form's distances to the chosen site and to other forms. The film's change leaves out any atom that is added or taken out, with its bonds.", "film's_making": "The film is modelled by 7 cubic, periodic and stoichiometric cells of 162 atoms, with no surface and no hydrogen of their own. A learned potential cooled each from a melt, at 10 K/ps from 1,900 to 700 K, at no pressure. 5 more of this film's cells were dropped for beginning to crystallise. r²SCAN relaxed the cells to zero pressure, though a cube keeps a shear stress of about 1 GPa, and aged them: it put a vacancy (neutral, and +2) or a proton at each O, or a hydride beside each metal atom, relaxed, undid that and relaxed again, and kept any form that was over 0.04 eV lower with no O–O or metal–metal bond. A wider search can still find lower ones. A sputtered or ALD film isn't made so, and its structure may differ.", "known_errors": "At 30 sites of ten such defects in three compositions, r²SCAN's search was repeated with up to twice the starts and other random shakes. Of their 55 forms, 51 kept their energy within 0.05 eV. The other four differed by 0.3 to 0.5 eV (20 to 35% of r²SCAN's mean gap), two each way, so a search can miss a lower form. In cells four times as large, relaxed again in r²SCAN at the lower cutoff and with no new search, 55 formation energies moved by 0.13 eV, and 39 levels by 0.12 (root mean squares; both about 9% of that gap). Those of charged added O, of two holes and of two trapped electrons moved by up to 0.5. At the same structures, 16 r²SCAN levels differed in VASP by 0.04 eV, and 47 formation energies by 0.08 (root mean squares; 3 and 6% of that gap).", "lab_check": "No energy or level of this defect in an amorphous film was compared with a measurement, so those and their trends with composition are unchecked.", "cell": {"atoms": "In36 Zn36 O90", "side_Å": 12.78, "film's_density_g/cm³": 6.32}, "site": "cell 6, site 138, an O that was chosen beside its cell's widest void", "cell's_gap_eV": {"r²SCAN": 0.87, "HSE06": 1.94, "DD-PBE0": 2.61, "HISS": 2.83, "HSE06, relaxed": 2.01}, "charges": [{"charge": "0", "starting_structures": "27", "it_is": "an N₂ molecule", "bonds": ["N–N at 1.097 Å"], "its_anions": [{"atom": "N", "its_metals_(and_how_many_O_each_has)": "Zn at 2.22 Å (4 O)", "Bader_charge_e": -0.1}, {"atom": "N", "its_metals_(and_how_many_O_each_has)": "none", "Bader_charge_e": -0.06}], "from_the_chosen_site_Å": 2.23, "film's_change": {"furthest_move": "O by 0.41 Å"}, "atoms_within_3.5_Å_xyz": "N 0.02 0.02 -0.55; N -0.02 -0.02 0.55; O 2.31 -0.25 1.26; Zn -0.94 0.26 -2.53; Zn -1.54 -2.23 -0.12; O 0.32 -2.76 0.00; O -1.30 1.75 1.75; O -0.05 2.24 -1.75; Zn -1.02 2.76 -0.17; O -2.36 -1.21 1.37; In 1.39 -2.00 1.94; O -1.97 -1.42 -2.04; Zn 3.14 -0.05 -0.49; Zn 1.05 -2.43 -1.85; In -1.36 -0.02 2.96; In 1.73 1.62 2.30; O 2.10 2.52 0.41; O 0.59 -0.91 -3.16", "its_own_atoms'_wavenumbers_cm⁻¹": [2335, 305, 263, 226, 191, 131], "formation_energy_eV": {"r²SCAN": 1.32, "HSE06": 1.75, "DD-PBE0": 1.74, "HISS": 1.62, "HSE06, relaxed": 1.75}, "to_add_for_a_free_energy_eV": {"against": "1 bar of N₂", "100 °C": 0.62}}], "note_on_the_runs": "A run of rough relaxations has up to four, with the time of all and the steps of the longest.", "run_times": ["rough r²SCAN relaxations of a search, in our DFT code, 8 runs (162 to 164 atoms): 57 to 1,369 s each on 4 vCPUs (AMD EPYC, Intel Xeon).", "relaxations with a learned potential, and not DFT (164 atoms): 6 s on one shared H100.", "r²SCAN relaxation and single point, in our DFT code, 2 runs (162 to 164 atoms): 259 to 282 s each on 8 vCPUs (AMD EPYC, Intel Xeon).", "single points in HSE06, DD-PBE0, HISS, with the search for lower states, in our DFT code (164 atoms): 41 s on one H100.", "HSE06 relaxation and single point, in our DFT code (164 atoms): 25 s on one H100.", "r²SCAN force constants by finite differences, in our DFT code, 2 runs (162 to 164 atoms): 187 to 291 s each on 8 vCPUs (AMD EPYC).", "the molecule N₂ in each method, with its modes, in our DFT code (2 atoms): 198 s on 8 vCPUs (Intel Xeon).", "rough r²SCAN relaxations of a search, in our DFT code (162 atoms): 49 s on 8 vCPUs (AMD EPYC).", "single points in HSE06, DD-PBE0, HISS, with the search for lower states, in our DFT code (162 atoms): 38 s on one H200.", "HSE06 relaxation and single point, in our DFT code (162 atoms): 18 s on one H200.", "single points in r²SCAN, HSE06, DD-PBE0, HISS, with the search for lower states, in our DFT code (162 atoms): 113 s on one H200.", "single points in HSE06, with the search for lower states, in our DFT code (162 atoms): 34 s on one H200."]}